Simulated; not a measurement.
{"subject": "Segregation of Ni to the (10-11)[1-210] symmetric tilt boundary of Ru (hcp)", "series": ["Guests at the (10-11)[1-210] symmetric tilt boundary of Ru (hcp), in which the guest changes", "Ni at the grain boundaries of Ru (hcp), in which the boundary changes", "Ni at the (10-11)[1-210] symmetric tilt boundary of hcp metals, in which the host changes"], "method": "Plane-wave PAW r²SCAN, at a cutoff of 480 eV, with no spin–orbit coupling, zero-point energy or entropy. The periodic cell has 140 sites and one guest for every 0.66 nm² of the boundary, 8.3 Å from its images. Its size is fixed, and its second boundary, whose atoms are held, is 14.4 Å away. The learned potential PET-MAD proposed forms at the boundary from 19 starts. r²SCAN relaxed 4 of those forms, mostly the likeliest to be lowest. The perfect crystal, in a cell of 96 sites, was searched likewise. The starts had the guest both on sites and in holes, and an atom that it replaces goes to the perfect crystal. A guest beside a vacancy wasn't tried, and a large one may lie lower there. Relaxations ran to 0.015 eV/Å, looser than the program's default, on 6 k-points with a Gaussian smearing of 0.25 eV. Each energy is a single point on 29 k-points, at a smearing of 0.15 eV, with a search for lower electronic states, extrapolated to no smearing. In those the program solves a few k-points and interpolates to the rest, which isn't its default, and the search's trials take a coarser mesh. The other cells' meshes are about as dense. The other methods are such single points on r²SCAN's lowest structures, scaled to their own volume of Ru: PBEsol (360 eV, lengths × 0.9954) and RPBE (360 eV, lengths × 1.0116). Neighbours are an element's atoms up to 1.25 times as far as its nearest. A segregation energy is a form's energy less that of the guest's lowest form in the perfect crystal, so a negative one means that the boundary binds it. Whether the guest would dissolve or precipitate isn't tested.", "known_errors": "In our tests on 14 cases in metals, twice the area moved the lowest segregation energy by 0.04 eV on average (6% of the mean size, and at most 0.20 eV), and the change in the work of separation by 0.05 eV on average (5% of the mean size, and at most 0.39 eV). Harder searches on other potentials found a form over 0.05 eV lower, in the bulk or at the boundary, in none of 40 random cases, and on the faces in 1 of 40.", "lab_check": "This sort missed its lab check, of segregation energies in metals. Differences between guests' enthalpies in one metal were off by 0.43 eV, or 139% of their measured size. The median of three of our higher-energy boundaries stood for a polycrystal. Ours is the lowest site's energy at 0 K, while a measurement is made hot, and averages over many sites.", "clean_boundary": {"method": "r²SCAN", "crystal": "hcp", "disorientation_deg": 57.59, "energy_J_m2": 0.591, "excess_volume_A": 0.06, "work_of_separation_J_m2": 5.73, "roomiest_hole_radius_A": 1.89, "roomiest_hole_radius_in_the_bulk_A": 1.89, "repeat_in_coincidence_cells": 1, "found_by": "A search of 1,969 trials on interatomic potentials, ranked by the learned PET-MAD, varied the grains' slide, the boundary's number of atoms and its repeat, at the crystal's composition. r²SCAN relaxed the lowest candidates, and this is the lowest of those that ended soundly, or the simplest that ties with it."}, "in_the_perfect_crystal": [{"form": "in place of Ru", "r²SCAN": {"site_without_the_guest": {"neighbours": "12 Ru at a mean 2.67 Å", "Voronoi_volume_A3": 13.5}, "guest_to_neighbours_A": {"Ru": [2.63, 2.63, 2.63, 2.63, 2.63, 2.63, 2.69, 2.69, 2.69, 2.69, 2.69, 2.7]}, "guest_Voronoi_volume_A3": 13.3, "largest_move_of_the_host_A": 0.02, "guest_Bader_charge_e": 0.01}}], "at_the_boundary": [{"form": "in place of Ru, on the plane (the tightest site)", "such_places_per_nm2": 7.6, "r²SCAN": {"site_without_the_guest": {"neighbours": "11 Ru at a mean 2.61 Å", "Voronoi_volume_A3": 13.0}, "guest_to_neighbours_A": {"Ru": [2.51, 2.51, 2.59, 2.59, 2.59, 2.59, 2.6, 2.62, 2.62, 2.68, 2.68]}, "guest_Voronoi_volume_A3": 12.8, "largest_move_of_the_host_A": 0.04, "guest_Bader_charge_e": -0.02, "segregation_energy_eV": -0.48}}, {"form": "in place of Ru, 1.9 Å from the plane", "such_places_per_nm2": 15.21, "r²SCAN": {"site_without_the_guest": {"neighbours": "12 Ru at a mean 2.68 Å", "Voronoi_volume_A3": 13.6}, "guest_to_neighbours_A": {"Ru": [2.59, 2.59, 2.59, 2.65, 2.68, 2.68, 2.69, 2.69, 2.7, 2.7, 2.75, 2.75]}, "guest_Voronoi_volume_A3": 13.5, "largest_move_of_the_host_A": 0.06, "guest_Bader_charge_e": 0.01}}, {"form": "in place of Ru, 2.3 Å from the plane", "such_places_per_nm2": 15.21, "r²SCAN": {"site_without_the_guest": {"neighbours": "12 Ru at a mean 2.69 Å", "Voronoi_volume_A3": 13.7}, "guest_to_neighbours_A": {"Ru": [2.51, 2.6, 2.61, 2.61, 2.66, 2.66, 2.68, 2.68, 2.69, 2.69, 2.92, 2.92]}, "guest_Voronoi_volume_A3": 13.6, "largest_move_of_the_host_A": 0.04, "guest_Bader_charge_e": 0.03}}, {"form": "in place of Ru, on the plane (the roomiest site)", "such_places_per_nm2": 7.6, "r²SCAN": {"site_without_the_guest": {"neighbours": "13 Ru at a mean 2.75 Å", "Voronoi_volume_A3": 14.1}, "guest_to_neighbours_A": {"Ru": [2.59, 2.6, 2.6, 2.7, 2.7, 2.72, 2.72, 2.73, 2.73, 2.89, 2.89, 2.89, 2.89]}, "guest_Voronoi_volume_A3": 14.1, "largest_move_of_the_host_A": 0.04, "guest_Bader_charge_e": 0.04}}], "lowest_form": {"segregation_energy_eV": {"r²SCAN": -0.48, "PBEsol": -0.5, "RPBE": -0.42}, "agreement": "The methods agree on the sign. In r²SCAN, PBEsol and RPBE the boundary binds the guest. They span 0.08 eV, or 16% of the largest."}, "cohesion": {"method": "The cell is parted at the weakest cut that was found for the clean boundary (others may be as weak) by 13 Å of vacuum, with a dipole correction, and relaxed. The change in the work of separation is the guest's energy on the faces less that in its lowest form at the boundary (Rice and Wang's measure), so a positive one strengthens it and a negative one embrittles it. This is ideal brittle parting, with no plasticity, and it matters only as far as the guest gathers there. r²SCAN relaxed 3 of the potential's forms on the faces.", "lab_check": "This sort passed its lab check, of the sign of a guest's effect on cohesion in metals. Most of those measurements are loose, and the size of the change is unchecked.", "with_the_guest_in_its_lowest_form_on_or_just_under_either_face": {"form": "in place of Ru, in the outermost plane of a face", "r²SCAN": {"site_without_the_guest": {"neighbours": "8 Ru at a mean 2.63 Å"}, "guest_to_neighbours_A": {"Ru": [2.5, 2.58, 2.58, 2.58, 2.58, 2.65, 2.68, 2.69]}, "largest_move_of_the_host_A": 0.03, "guest_Bader_charge_e": -0.02, "change_in_work_function_eV": -0.02}, "change_in_work_of_separation_eV_per_guest": {"r²SCAN": -0.17, "PBEsol": -0.21, "RPBE": -0.24}, "at_this_coverage": {"r²SCAN": {"J_m2": -0.04, "percent_of_the_clean_work": -0.7}}}, "with_the_guest_left_where_that_cut_finds_it": "the same form"}, "structure": {"about": "The lowest form at the boundary, relaxed in r²SCAN, in Å, from the guest outwards. The boundary is normal to z.", "cell": [[6.76, -4.863, 0.0], [6.76, 4.863, 0.0], [0.0, 0.0, 28.861]], "atoms": "Ni 0.00 0.00 0.00; Ru 0.00 1.14 2.24; Ru 0.00 1.14 -2.24; Ru -1.34 -1.16 -1.88; Ru -1.35 -1.16 1.88; Ru 1.35 -1.16 -1.88; Ru 1.35 -1.16 1.88; Ru 0.00 -2.60 0.00; Ru -1.31 2.27 0.00; Ru 1.32 2.27 0.00; Ru -2.68 0.03 0.00; Ru 2.68 0.03 0.00; Ru -2.70 1.13 -2.27; Ru -2.70 1.13 2.27; Ru 2.70 1.13 2.27; Ru 2.70 1.13 -2.27; Ru -2.70 -2.59 0.00; Ru 2.70 -2.59 0.00; Ru 0.00 3.70 -1.87; Ru 0.00 3.70 1.87; Ru -1.35 0.00 -4.29; Ru -1.35 0.00 4.29; Ru 1.35 0.00 -4.29; Ru 1.35 0.00 4.29; Ru 0.00 -2.25 -3.97; Ru 0.00 -2.25 3.97; Ru -1.35 -3.74 2.27; Ru -1.35 -3.74 -2.27; Ru 1.35 -3.74 2.27; Ru 1.35 -3.74 -2.27; Ru -4.05 -1.15 -1.88; Ru -4.05 -1.15 1.88; Ru 4.05 -1.15 1.88; Ru 4.05 -1.15 -1.88; Ru -1.35 2.61 -3.96; Ru -1.35 2.61 3.96; Ru 1.35 2.61 -3.96; Ru 1.35 2.61 3.96; Ru -2.69 -2.24 -3.96; Ru -2.69 -2.24 3.96; Ru 2.70 -2.24 3.96; Ru 2.70 -2.24 -3.96; Ru -5.39 0.03 0.00; Ru 5.39 0.03 0.00; Ru -4.05 0.00 -4.29; Ru -4.05 0.00 4.29; Ru 4.06 0.00 4.29; Ru 4.06 0.00 -4.29; Ru 0.00 1.48 -6.01; Ru 0.00 1.48 6.01; Ru 0.00 -1.13 -6.36; Ru 0.00 -1.13 6.36; Ru 0.00 4.86 4.29; Ru -2.70 1.49 -6.01; Ru -2.70 1.49 6.01; Ru 2.70 1.49 -6.01; Ru 2.70 1.49 6.01; Ru -2.70 -1.13 -6.35; Ru -2.70 -1.13 6.35; Ru 2.71 -1.13 -6.35; Ru 2.71 -1.13 6.35; Ru -1.35 -3.38 -6.01; Ru -1.35 -3.38 6.01; Ru 1.35 -3.38 -6.01; Ru 1.35 -3.38 6.01; Ru -1.35 3.73 -6.35; Ru -1.35 3.73 6.35; Ru 1.36 3.73 -6.35; Ru 1.35 3.73 6.35; Ru -6.76 0.00 -4.29; Ru -1.35 0.36 -8.06; Ru -1.35 0.36 8.06; Ru 1.36 0.36 -8.06; Ru 1.36 0.36 8.06; Ru 0.00 2.60 -8.41; Ru 0.00 2.60 8.41; Ru -1.35 -2.26 -8.41; Ru -1.35 -2.26 8.41; Ru 1.36 -2.26 -8.41; Ru 1.36 -2.26 8.41; Ru -4.05 0.36 -8.06; Ru -4.05 0.36 8.06; Ru 4.06 0.36 -8.06; Ru 4.06 0.36 8.06; Ru -2.70 2.60 -8.41; Ru -2.70 2.60 8.41; Ru 2.71 2.60 -8.41; Ru 2.71 2.60 8.41; Ru 0.00 -4.50 8.06; Ru 0.00 -4.50 -8.06; Ru 0.00 -0.77 -10.13; Ru 0.00 -0.77 10.13; Ru -2.70 -0.77 -10.13; Ru -2.70 -0.77 10.13; Ru 2.71 -0.77 -10.13; Ru 2.71 -0.77 10.13; Ru -1.35 1.47 -10.45; Ru -1.35 1.47 10.45; Ru 1.36 1.47 -10.45; Ru 1.36 1.47 10.45; Ru 0.00 -3.39 -10.45; Ru 0.00 -3.39 10.45; Ru -4.05 1.47 -10.45; Ru -4.05 1.47 10.45; Ru 4.06 1.47 -10.45; Ru 4.06 1.47 10.45; Ru -5.40 -0.77 -10.13; Ru -5.40 -0.77 10.13; Ru 5.41 -0.77 -10.13; Ru 5.41 -0.77 10.13; Ru -1.35 -1.90 -12.15; Ru 1.36 -1.90 -12.15; Ru -1.35 -1.90 12.15; Ru 1.36 -1.90 12.15; Ru 0.00 2.96 -12.15; Ru 0.00 2.96 12.15; Ru 0.00 0.39 -12.55; Ru 0.00 0.39 12.55; Ru -2.70 0.39 -12.55; Ru -2.70 0.39 12.55; Ru 2.71 0.39 -12.55; Ru 2.71 0.39 12.55; Ru -4.05 -1.90 -12.15; Ru -4.05 -1.90 12.15; Ru 4.06 -1.90 -12.15; Ru 4.06 -1.90 12.15; Ru -5.40 0.39 -12.55; Ru -5.40 0.39 12.55; Ru 5.41 0.39 -12.55; Ru 5.41 0.39 12.55; Ru -1.35 -0.81 -14.43; Ru 1.36 -0.81 -14.43; Ru -1.35 1.81 -14.43; Ru 1.36 1.81 -14.43; Ru 0.00 -3.05 -14.43; Ru 0.00 4.05 -14.43; Ru -4.05 -0.81 -14.43; Ru 4.06 -0.81 -14.43; Ru -4.05 1.81 -14.43; Ru 4.06 1.81 -14.43"}, "run_times": ["relaxations with the learned potential PET-MAD, which propose the guest's sites, 3 runs (96 to 140 atoms): 119 to 168 s each on 16 vCPUs (AMD EPYC, Intel Xeon).", "r²SCAN relaxation, 5 runs (96 to 140 atoms): 82 to 1,043 s each on 8 vCPUs (AMD EPYC).", "r²SCAN single point, with a search for lower electronic states, in the DFT code (96 atoms): 746 s on 8 vCPUs (AMD EPYC).", "r²SCAN single point, with a search for lower electronic states, in the DFT code, 3 runs (96 to 140 atoms): 28 to 41 s each on one H100.", "PBEsol stresses of the perfect crystal, for its lattice, in the DFT code (2 atoms): 13 s on 16 vCPUs (AMD EPYC).", "PBEsol single point, with a search for lower electronic states, in the DFT code, 2 runs (96 atoms): 368 to 406 s each on 8 vCPUs (AMD EPYC).", "RPBE stresses of the perfect crystal, for its lattice, in the DFT code (2 atoms): 13 s on 16 vCPUs (AMD EPYC).", "RPBE single point, with a search for lower electronic states, in the DFT code, 2 runs (96 atoms): 480 to 486 s each on 8 vCPUs (AMD EPYC).", "r²SCAN relaxation, 8 runs (140 to 141 atoms): 15 to 32 s each on one H200.", "r²SCAN single point, with a search for lower electronic states, in the DFT code, 6 runs (140 atoms): 37 to 84 s each on one H200.", "PBEsol single point, with a search for lower electronic states, in the DFT code, 2 runs (140 atoms): 24 to 33 s each on one H200.", "PBEsol single point, with a search for lower electronic states, in the DFT code, 2 runs (140 atoms): 21 to 37 s each on one H100.", "RPBE single point, with a search for lower electronic states, in the DFT code, 2 runs (140 atoms): 26 to 28 s each on one H100.", "r²SCAN relaxation (140 atoms): 23 s on one H100.", "RPBE single point, with a search for lower electronic states, in the DFT code, 2 runs (140 atoms): 33 to 41 s each on one H200."]}